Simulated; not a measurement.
{"series": "Ions by the loss of OH from TiCl₃₋ₙ(OH)ₙ, in the gas", "what_changes": "the number of Cl ligands that OH replaces, n", "about": "These values are gathered from the members' own records, and the series may have further members that aren't given here. A pair of members is compared in the methods that have both. The methods disagree on it if two put it in opposite orders, each by more than any stated margin, and it's otherwise too close to tell if one is within that margin. Signs are counted likewise. A percentage is null where the mean size is within the margin. Agreement between methods doesn't show that they're right.", "quantities": [{"quantity": "the threshold at 0 K of dissociative attachment, with the electron on what is lost, in eV", "methods_and_checks": ["A threshold is the least energy that an electron has to bring for the parts at rest, with no barrier or resonance calculated, and a negative one means that the step gives out energy. Single points in PySCF, in a triple-zeta basis with diffuse functions (quadruple zeta for CCSD(T)), on ωB97X-D3(BJ) structures, with a shared spin–orbit shift and, unless the value is vertical, zero-point energy. A member may never have been made. Each ion has the lowest form that any start reached. Other isomers weren't searched for, and may lie lower. Thresholds of attachment aren't checked against measurements."], "members": [{"member": "e⁻ + TiCl2(OH) → TiCl2 + OH⁻", "ωB97M-V": 3.16, "PBE0-D3(BJ)": 3.26, "r²SCAN-D4": 3.42, "B2GP-PLYP-D3(BJ)": 3.22, "CCSD(T)": 3.33}, {"member": "e⁻ + TiCl(OH)2 → TiCl(OH) + OH⁻", "ωB97M-V": 3.28, "PBE0-D3(BJ)": 3.34, "r²SCAN-D4": 3.47, "B2GP-PLYP-D3(BJ)": 3.29, "CCSD(T)": 3.42}, {"member": "e⁻ + Ti(OH)3 → Ti(OH)2 + OH⁻", "ωB97M-V": 3.35, "PBE0-D3(BJ)": 3.38, "r²SCAN-D4": 3.5, "B2GP-PLYP-D3(BJ)": 3.32, "CCSD(T)": 3.45}], "agreement": {"margin": 0.05, "all methods": {"on_each_member's_sign": {"agree": 3, "disagree": 0}, "on_each_pair's_order": {"agree": 1, "disagree": 0, "too_close_to_tell": 2}}, "PBE0-D3(BJ) against ωB97M-V": {"on_each_member's_sign": {"agree": 3, "disagree": 0}, "on_each_pair's_order": {"agree": 2, "disagree": 0, "too_close_to_tell": 1}, "mean_difference": 0.0633, "mean_absolute_difference_as_percent_of_the_mean_size": 1.9, "mean_absolute_difference_in_changes_between_members_as_percent_of_their_mean_size": 36.8}, "r²SCAN-D4 against ωB97M-V": {"on_each_member's_sign": {"agree": 3, "disagree": 0}, "on_each_pair's_order": {"agree": 1, "disagree": 0, "too_close_to_tell": 2}, "mean_difference": 0.2, "mean_absolute_difference_as_percent_of_the_mean_size": 6.1, "mean_absolute_difference_in_changes_between_members_as_percent_of_their_mean_size": 57.9}, "B2GP-PLYP-D3(BJ) against ωB97M-V": {"on_each_member's_sign": {"agree": 3, "disagree": 0}, "on_each_pair's_order": {"agree": 2, "disagree": 0, "too_close_to_tell": 1}, "mean_difference": 0.0133, "mean_absolute_difference_as_percent_of_the_mean_size": 1.0, "mean_absolute_difference_in_changes_between_members_as_percent_of_their_mean_size": 47.4}, "CCSD(T) against ωB97M-V": {"on_each_member's_sign": {"agree": 3, "disagree": 0}, "on_each_pair's_order": {"agree": 2, "disagree": 0, "too_close_to_tell": 1}, "mean_difference": 0.137, "mean_absolute_difference_as_percent_of_the_mean_size": 4.2, "mean_absolute_difference_in_changes_between_members_as_percent_of_their_mean_size": 36.8}}}]}